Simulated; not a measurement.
{"guest": "N", "face": "PtSi(011)", "about": "N on the face and between the atoms under it. That bears on whether it gathers at the face of a growing film of PtSi, or is buried in it. The face was cut from the crystal with a = 5.66, b = 3.63, c = 5.97 Å, with Si outermost.", "coverage": "8 N atoms in the cell, or 10.1 on each nm²", "method": "Plane-wave PAW DFT in VASP 6.6.1, with its usual datasets at 450 eV. rev-vdW-DF2 made the structures, from the proposals of the learned potential PET-MAD. RPBE, BEEF-vdW and r²SCAN+rVV10 are single points on those, with all lengths scaled to each one's own lattice. The face is an ideal one, in a small cell with no other defect, and energies are electronic unless they say otherwise. The slab is Pt32Si32, 11.3 Å thick with its lowest 20 atoms held, in a cell of 0.79 nm² by 24.9 Å. Its k-mesh is 3×3 for structures and 4×4 shifted for energies, which are extrapolated from a Gaussian smearing of 0.2 eV, and have a dipole correction. The slab's runs have no spin, and each state was tested for a magnet from one start in rev-vdW-DF2. As the clean slab relaxed, an atom moved by 0.34 Å from the ideal cut. Against rev-vdW-DF2's, lengths are +0.7% in RPBE, +0.5% in BEEF-vdW, -0.5% in r²SCAN+rVV10. A depth is measured from the surface that a ball of radius 4 Å traces as it rolls over the film's nuclei. An atom is on the face where that is negative, shallow down to 2.37 Å, and deep from there to 4.73 Å.", "search": "PET-MAD relaxed 64 layers on the lone atom's sites, and DFT 2 of them.", "outcome": "No layer was found that both stays on the face as separate atoms and leaves the film's atoms on their sites, so no guest was taken under. In rev-vdW-DF2 the starts ended 2 with one of the film's atoms moved by over 1.5 Å. In the lowest, the guests' depths are -1.2, -1.1, -1.0, -1.0, -0.8, -0.2, 0.6 and 1.5 Å, and a film atom has moved by 2.3 Å.", "run_times": ["rev-vdW-DF2 single points on a crystal at several volumes in VASP (8 atoms): 790 s on 16 vCPUs (AMD EPYC).", "RPBE single points on a crystal at several volumes in VASP (8 atoms): 208 s on 16 vCPUs (AMD EPYC).", "BEEF-vdW single points on a crystal at several volumes in VASP (8 atoms): 862 s on 16 vCPUs (AMD EPYC).", "r²SCAN+rVV10 single points on a crystal at several volumes in VASP (8 atoms): 845 s on 16 vCPUs (AMD EPYC).", "a search with the learned potential PET-MAD, 2 runs (64 to 72 atoms): 73 to 447 s each on 16 vCPUs (AMD EPYC, Intel Xeon).", "rev-vdW-DF2 relaxation of a slab in VASP, with the learned potential PET-MAD choosing the steps, 4 runs (64 to 72 atoms): 741 to 10,510 s each on 16 vCPUs (AMD EPYC).", "rev-vdW-DF2 single point on a slab in VASP, with Bader's charges by critic2 (64 atoms): 338 s on 16 vCPUs (AMD EPYC).", "RPBE, BEEF-vdW and r²SCAN+rVV10 single points on a slab in VASP (64 atoms): 1,931 s on 16 vCPUs (Intel Xeon).", "rev-vdW-DF2 test for spin in VASP (64 atoms): 1,245 s on 16 vCPUs (AMD EPYC).", "rev-vdW-DF2 relaxation of a molecule, and its single points in four functionals, in VASP, 2 runs (2 to 4 atoms): 132 to 197 s each on 16 vCPUs (AMD EPYC, Intel Xeon)."]}